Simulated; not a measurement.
{"formula": "Ti10PtSb5", "space_group": "I422", "property": "Bader charges", "method": {"name": "r²SCAN, with Bader's analysis of the density", "program": "our DFT code", "known_error": "In our tests on over 100 crystals, our DFT code's and VASP's mean charges of an element differed by 0.01 e in the median, and by about 0.3 e at most, in perchlorates, where our DFT code's match a calculation with all the electrons."}, "notes": ["Sites are numbered by element in the order of the structure's list, and are given only where an element's atoms differ by 0.05 e or more.", "A Bader charge is not an oxidation state: in a salt it's usually smaller, and in an alloy it also counts how the atoms share the space.", "Our own script averages the atoms' charges, and gives any maximum of the density on a bond between two like atoms of a non-metal or metalloid to those atoms.", "Electrons between the atoms, as in an electride, count as an atom's unless the density has a maximum there.", "The values leave out spin–orbit coupling."], "values": {"mean_charges_e": {"Ti": 1.02, "Pt": -2.2, "Sb": -1.59}, "charges_of_unlike_sites_e": {"Ti1": 0.83, "Ti2": 1.06, "Sb1": -1.1, "Sb2": -1.71}, "mean_basin_volumes_Å3": {"Ti": 12.6, "Pt": 25.7, "Sb": 27.8}}, "structure": {"cell": {"a": 10.479, "c": 5.289}, "sites": [["Ti", "4c", 0, 0.5, 0], ["Ti", "16k", 0.0765, 0.2233, 0.248], ["Pt", "2a", 0, 0, 0], ["Sb", "2b", 0, 0, 0.5], ["Sb", "8j", 0.1634, 0.6634, 0.25]], "relaxed_in": "r²SCAN", "starting_structure": "a guess, made by putting other elements into another crystal's structure, and relaxing or resizing it with learned potentials"}, "ground_state": {"method": "r²SCAN", "program": "our DFT code", "energy_above_hull_meV_per_atom": 0, "magnetic_order": "none"}, "run_times": {"this_property": ["Our DFT code, r²SCAN single point with Bader charges (16 atoms, 320 k-points): 75 s on 4 vCPUs (AMD EPYC)."]}}